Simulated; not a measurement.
{"formula": "AlTa2Te4", "space_group": "P2_1/c", "property": "Bader charges", "method": {"name": "r²SCAN+rVV10, with Bader's analysis of the density", "program": "our DFT code", "known_error": "In our tests on over 100 crystals, our DFT code's and VASP's mean charges of an element differed by 0.01 e in the median, and by about 0.3 e at most, in perchlorates, where our DFT code's match a calculation with all the electrons."}, "notes": ["A Bader charge is not an oxidation state: in a salt it's usually smaller, and in an alloy it also counts how the atoms share the space.", "Our own script averages the atoms' charges, and gives any maximum of the density on a bond between two like atoms of a non-metal or metalloid to those atoms.", "Electrons between the atoms, as in an electride, count as an atom's unless the density has a maximum there.", "The values leave out spin–orbit coupling."], "structure": {"cell": {"a": 6.464, "b": 8.104, "c": 14.854, "beta": 107.92}, "sites": [["Al", "4e", 0.25, 0.1243, 0.2506], ["Ta", "4e", 0.148, 0.0359, 0.7495], ["Ta", "4e", 0.3526, 0.7154, 0.7504], ["Te", "4e", 0.0631, 0.2374, 0.3801], ["Te", "4e", 0.1199, 0.7348, 0.38], ["Te", "4e", 0.38, 0.5134, 0.1194], ["Te", "4e", 0.4361, 0.0124, 0.1204]], "relaxed_in": "r²SCAN+rVV10", "starting_structure": "a guess, made by putting other elements into another crystal's structure, and relaxing or resizing it with learned potentials"}, "values": {"mean_charges_e": {"Al": 1.15, "Ta": 1.0, "Te": -0.78}, "mean_basin_volumes_Å3": {"Al": 10.5, "Ta": 16.2, "Te": 35.5}}, "ground_state": {"method": "r²SCAN+rVV10", "program": "our DFT code", "energy_above_hull_meV_per_atom": 0, "magnetic_order": "none"}, "notes_on_the_results": {"notes": ["The remaining notes are on the crystal's structure and ground state.", "The ground state's Fermi level lies about 0.7 eV below a gap of about 0.5 eV, with 4 holes between them for every 28 atoms."]}, "run_times": {"this_property": ["Our DFT code, r²SCAN+rVV10 single point with Bader charges (28 atoms, 120 k-points): 77 s on 16 vCPUs (AMD EPYC)."]}}